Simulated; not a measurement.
{"formula": "Ag6TaNbS8", "space_group": "P-4m2", "property": "effective masses", "method": {"name": "r²SCAN+rVV10 without spin–orbit coupling or phonons, as the bare bands' conductivity masses, averaged over each edge's carriers at 300 K", "program": "The DFT code and BoltzTraP2 26.3.1", "known_error": "In our tests against HSE06 with spin–orbit coupling, r²SCAN's mean masses were 8% off for the electrons of 12 semiconductors and 13% off for the holes of nine, which were mostly too light."}, "notes": ["A carrier's mass is the harmonic mean over directions.", "The distance to the next band is the least at one k-point, among the states within 0.1 eV of the edge.", "Spin–orbit coupling on its heavy atoms can change the masses markedly.", "Spin–orbit coupling splits a degenerate valence top, and can make the holes' density-of-states mass lighter.", "The calculated cell is nearly 8 copies of a smaller one. That folds the bands, so the next band can be the same one, brought from another wavevector.", "The remaining notes are on the crystal's structure and ground state.", "r²SCAN+rVV10 puts Cu's and Ag's filled d levels too high, so such a compound's gap is typically 0.6 to 1.1 eV too narrow, and can close."], "structure": {"cell": {"a": 8.489, "c": 6}, "sites": [["Ag", "1a", 0, 0, 0], ["Ag", "1b", 0.5, 0.5, 0], ["Ag", "4i", 0.2488, 0.2488, 0.5], ["Ta", "1c", 0.5, 0.5, 0.5], ["Nb", "1d", 0, 0, 0.5], ["S", "4j", 0.2253, 0, 0.2743], ["S", "4k", 0.2756, 0.5, 0.2762]], "relaxed_in": "r²SCAN+rVV10", "starting_structure": "a guess, made by putting other elements into another crystal's structure, and relaxing or resizing it with learned potentials"}, "values": {"electron_mass_mₑ": 1.7, "electron_masses_by_direction_mₑ": {"in the ab plane": 1.7, "along c": 1.8}, "electron_density_of_states_mass_mₑ": 1.8, "effective_density_of_conduction_states_at_300_K_per_cm3": 5.9e+19, "distance_to_the_next_conduction_band_eV": 0.08, "hole_mass_mₑ": 0.84, "hole_density_of_states_mass_mₑ": 2.1, "effective_density_of_valence_states_at_300_K_per_cm3": 7.9e+19, "distance_to_the_next_valence_band_eV": 0.0}, "ground_state": {"method": "r²SCAN+rVV10", "program": "dft", "energy_above_hull_meV_per_atom": 37, "magnetic_order": "none"}, "notes_on_the_results": {"notes": ["Three bands meet at the valence top, to within 5 meV."]}, "run_times": {"this_property": ["r²SCAN+rVV10 single point with band energies, 6 runs (16 atoms, 24 k-points): from 13 s (bands at 24 k-points) to 62 s (bands at 320 k-points) on 16 vCPUs (AMD EPYC), summing to 3.8 min.", "r²SCAN+rVV10 single point with band energies (16 atoms, 24 k-points, bands at 1 k-point): 14 s on 4 vCPUs (AMD EPYC).", "BoltzTraP2, band interpolation and Boltzmann transport (16 atoms, 7 bands, 515 irreducible k-points): 18 s on 4 vCPUs (AMD EPYC).", "Together these used 63 vCPU-minutes."]}}